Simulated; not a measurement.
{"material": "Ia-3 Sc₂O₃(110) on Fm-3m HfO₂(110)", "family": "junctions of semiconductors and insulators", "design": {"substrate": "HfO2 Fm-3m", "film": "Sc2O3", "fit": 1}, "method": "One abrupt interface between two stoichiometric slabs in vacuum, at 0 K, with the film strained to the substrate. Indices are on the axes of each space group's standard setting. Each crystal was relaxed beforehand in r²SCAN+rVV10 in VASP. The learned potential PET-MAD ranked its faces and endings, and with D3 chose the arrangement, and but for magnetic metals and some other magnets set the film's thinning and inner displacements and each slab's far face, which DFT holds as they are. r²SCAN+rVV10 in our DFT code (PAW, 480 eV, dipole correction) relaxed up to 6 Å on each side of the interface, and the same atoms of each slab alone, for up to three pairs of endings. The values are those of the pair with the highest work of separation less the cost of its two cuts, which is the potential's less what the bare slabs gain in DFT. Band edges are those of the unstrained bulk crystals in HSE06, plus any spin–orbit shift from r²SCAN in VASP, lined up by the atoms' potentials in each slab's middle, and followed to the interface along any field there.", "check_against_measurements": {"summary": "The valence offsets were compared with published measurements on 103 pairs, whatever face was measured, and the conduction offsets on 40, many of them derived from measured gaps. They were 0.91 and 0.93 eV off (root mean square). Half of the valence offsets were within 0.38 eV, but 19 missed by over 1 eV, and the worst by 3.9 eV. Sorted afterwards, those with a face that is said to be made neutral by a partly filled plane, or with a warning of a field, did no better than predicting no change, and those with a gap of over 6 eV were about 1.2 eV off. The work and the dipole are unchecked. About a fifth of the library was added after this comparison: most of its magnets, ordered alloys and semimetals, every crystal of over 24 atoms, and those with Pr, Nd or a noble gas.", "properties": {"valence offset": {"bar": "missed, with a mean error in a change of 0.92 eV, against a bar of 0.35 and 1.76 for predicting no change", "least_change_taken_as_resolved": "0.95 eV"}, "conduction offset": {"bar": "missed, with a mean error in a change of 0.70 eV, against a bar of 0.35 and 1.42 for predicting no change", "least_change_taken_as_resolved": "0.95 eV"}}}, "known_limit": "Our DFT code often warns that a k-mesh, which is shifted off Γ, lacks the crystal's symmetry. For 107 bulk crystals with that warning, the HSE06 gaps were within 0.1 eV of VASP's. Its effect on the slabs is untested.", "warnings": ["Only those faces of Sc₂O₃ that have small cells were tried, so it may have one of lower energy.", "Nothing tests how far the two crystals would react in time, or whether this interface could be grown. Other faces, endings or oxygen contents can give very different values."], "substrate": {"formula": "HfO2", "space_group": "Fm-3m", "lattice_lengths_A": [5.038, 5.038, 5.038], "face": "(110)", "cells_in_the_ending": 1, "outer_planes_before_relaxing": "HfO₂, HfO₂ at 1.8 Å", "on_the_relaxed_bare_face": "each element's outermost atom lies at a depth of 0.0 Å for O and 0.3 Å for Hf", "hse06_gap_eV": 5.43, "r2scan_rvv10_gap_without_spin_orbit_coupling_eV": 4.29, "spin_orbit_coupling_included": true, "bare_ionisation_energy_eV": 6.61, "bare_electron_affinity_eV": 1.18}, "film": {"formula": "Sc2O3", "space_group": "Ia-3", "lattice_lengths_A": [9.841, 9.841, 9.841], "face": "(110)", "cells_in_the_ending": 1, "outer_planes_before_relaxing": "ScO₃, Sc₃O₂ at 0.4 Å, O at 0.6 Å, Sc₃O₃ at 2.0 Å", "on_the_relaxed_bare_face": "each element's outermost atom lies at a depth of 0.0 Å for O and 0.3 Å for Sc", "note": "The lattice lengths are the unstrained crystal's, and the bare levels the strained film's.", "hse06_gap_eV": 5.69, "r2scan_rvv10_gap_without_spin_orbit_coupling_eV": 4.42, "spin_orbit_coupling_included": false, "bare_ionisation_energy_eV": 6.68, "bare_electron_affinity_eV": 1.0}, "fit": "1 cell of Sc₂O₃(110) on 4 of HfO₂(110), with [1-11] along [1-1-1], in 71.8 Å² and 252 atoms; the film is strained by +2.4% and +2.4% in the plane and −1.6% along its normal", "values": {"valence_offset_eV": -0.44, "conduction_offset_eV": -0.19, "work_of_separation_J_per_m2": 3.3, "shortest_distance_across_A": 2.04, "interface_dipole_eV": -0.37, "alignment": "staggered (type II), with the lower conduction edge in Sc₂O₃ and the higher valence edge in HfO₂"}, "standard_errors": {}, "definitions": {"valence_offset_eV": "The film's valence edge less the substrate's.", "conduction_offset_eV": "The film's conduction edge less the substrate's.", "work_of_separation_J_per_m2": "The energy to part the interface into two relaxed slabs, with the film still strained.", "shortest_distance_across_A": "The shortest distance between an atom of the substrate and one of the film.", "interface_dipole_eV": "How far joining raises the film's levels against the substrate's, from where a common vacuum level puts them."}, "search": ["the learned potential PET-MAD, with D3's dispersion, relaxed 32 placings of 2 pairs of endings, and has a work of separation of 3.35 J/m² for this one", "HfO₂ ends, before relaxing and in one cell of its face, in HfO₂, HfO₂ at 1.8 Å", "Sc₂O₃ ends, before relaxing and in one cell of its face, in ScO₃, Sc₃O₂ at 0.4 Å, O at 0.6 Å, Sc₃O₃ at 2.0 Å"], "other_endings": ["in the same DFT with Sc₂O₃ ending in Sc₃O₃, ScO₃ at 0.4 Å, ScO₃ at 1.8 Å, Sc₃O₂ at 2.1 Å, which ranks 0.11 J/m² behind: valence offset −0.69 eV, conduction offset −0.44 eV, dipole −0.75 eV and work of separation 3.19 J/m², with a bare ionisation energy of 6.55 eV for Sc₂O₃ and Sc–O nearest across (its joined cell's furthest atom, of O, moved 0.39 Å)"], "bonding": "shortest distance across 2.04 Å (Sc–O, the film's atom first); contacts within 1.17 times their covalent radii and 0.7 Å of both atoms' shortest: Sc–O 11.1 per nm² at 2.04–2.20 Å, O–Hf 8.4 per nm² at 2.06–2.25 Å", "structure": {"cell_A": [[7.125, 5.038, 0.0], [-7.125, 5.038, 0.0], [0.0, 0.0, 51.84]], "symbols": "Hf O O Hf O O Hf O O Hf O O Hf O O Hf O O Hf O O Hf O O Hf O O Hf O O Hf O O Hf O O Hf O O Hf O O Hf O O Hf O O Hf O O Hf O O Hf O O Hf O O Hf O O Hf O O Hf O O Hf O O Hf O O Hf O O Hf O O Hf O O Hf O O Hf O O Hf O O Hf O O Hf O O Hf O O Hf O O Hf O O Hf O O Hf O O Hf O O Hf O O Hf O O Hf O O Hf O O Hf O O Sc O O O Sc Sc O O O Sc O Sc O O Sc Sc O Sc O O Sc O O O Sc Sc O O O Sc O Sc O O Sc Sc O Sc O O Sc O O O Sc Sc O O O Sc O Sc O O Sc Sc O Sc O O Sc O O O Sc Sc O O O Sc O Sc O O Sc Sc O Sc O O Sc O O O Sc Sc O O O Sc O Sc O O Sc Sc O Sc O O Sc O O O Sc Sc O O O Sc O Sc O O Sc Sc O Sc O O", "substrate_atoms": 132, "positions_from_the_learned_potential_A": [[0.0, 5.03, 6.89], [-1.78, 6.25, 6.63], [5.34, 3.82, 6.63], [-1.78, 7.55, 8.28], [0.0, 8.8, 8.45], [-3.56, 6.3, 8.46], [-3.56, 5.04, 10.31], [-1.78, 6.3, 10.24], [5.34, 3.78, 10.24], [-1.78, 7.56, 12.02], [3.56, 3.78, 12.02], [-0.0, 6.3, 12.02], [-3.56, 5.04, 13.8], [-1.78, 6.3, 13.8], [-1.78, 8.82, 13.8], [-1.78, 7.56, 15.58], [3.56, 3.78, 15.58], [-3.56, 6.3, 15.58], [-3.56, 5.04, 17.36], [-1.78, 6.3, 17.36], [-1.78, 8.82, 17.36], [-1.78, 7.56, 19.15], [3.56, 3.78, 19.15], [-3.56, 6.3, 19.15], [-3.6, 4.97, 20.86], [-1.91, 6.13, 20.94], [-1.71, 8.68, 20.96], [-1.78, 7.51, 22.71], [3.46, 3.99, 22.66], [-3.64, 6.53, 22.95], [-3.56, 5.15, 24.48], [-1.6, 6.17, 24.42], [-1.83, 8.73, 24.34], [-3.56, 5.03, 6.89], [-5.34, 6.25, 6.63], [1.78, 3.82, 6.63], [1.78, 2.52, 8.28], [3.56, 3.76, 8.45], [0.0, 1.26, 8.46], [7.12, 5.04, 10.31], [1.78, 1.26, 10.24], [1.78, 3.78, 10.24], [1.78, 2.52, 12.02], [-0.0, 3.78, 12.02], [-3.56, 6.3, 12.02], [0.0, 0.0, 13.8], [1.78, 1.26, 13.8], [1.78, 3.78, 13.8], [1.78, 2.52, 15.58], [0.0, 3.78, 15.58], [0.0, 1.26, 15.58], [0.0, 0.0, 17.36], [1.78, 1.26, 17.36], [1.78, 3.78, 17.36], [1.78, 2.52, 19.15], [-0.0, 3.78, 19.15], [-0.0, 1.26, 19.15], [-7.1, 5.04, 20.94], [-5.3, 6.15, 20.96], [1.64, 3.61, 20.97], [1.73, 2.61, 22.79], [-0.09, 4.02, 22.9], [-0.02, 1.45, 22.7], [0.03, 10.01, 24.48], [-5.49, 6.18, 24.78], [1.84, 3.68, 24.58], [3.56, 5.03, 6.89], [1.78, 6.25, 6.63], [-5.34, 3.82, 6.63], [1.78, 7.55, 8.28], [-3.56, 3.76, 8.45], [0.0, 6.3, 8.46], [-0.0, 5.04, 10.31], [1.78, 6.3, 10.24], [-5.34, 3.78, 10.24], [1.78, 7.56, 12.02], [0.0, 8.82, 12.02], [3.56, 6.3, 12.02], [0.0, 5.04, 13.8], [1.78, 6.3, 13.8], [1.78, 8.82, 13.8], [1.78, 7.56, 15.58], [0.0, 8.82, 15.58], [0.0, 6.3, 15.58], [0.0, 5.04, 17.36], [1.78, 6.3, 17.36], [1.78, 8.82, 17.36], [1.78, 7.56, 19.15], [0.0, 8.82, 19.15], [0.0, 6.3, 19.15], [-0.01, 5.05, 20.97], [1.92, 6.14, 21.0], [1.76, 8.66, 20.91], [1.82, 7.53, 22.76], [0.19, 9.0, 22.78], [-0.0, 6.62, 22.34], [-0.04, 4.79, 24.84], [1.52, 6.15, 24.4], [-5.05, 3.64, 24.65], [0.0, 10.07, 6.89], [5.34, 6.25, 6.63], [-1.78, 3.82, 6.63], [-1.78, 2.52, 8.28], [0.0, 3.76, 8.45], [3.56, 6.3, 8.46], [3.56, 5.04, 10.31], [-1.78, 1.26, 10.24], [-1.78, 3.78, 10.24], [-1.78, 2.52, 12.02], [-3.56, 3.78, 12.02], [-0.0, 1.26, 12.02], [3.56, 5.04, 13.8], [5.34, 6.3, 13.8], [-1.78, 3.78, 13.8], [-1.78, 2.52, 15.58], [-3.56, 3.78, 15.58], [3.56, 6.3, 15.58], [3.56, 5.04, 17.36], [5.34, 6.3, 17.36], [-1.78, 3.78, 17.36], [-1.78, 2.52, 19.15], [-3.56, 3.78, 19.15], [3.56, 6.3, 19.15], [3.61, 4.99, 20.88], [5.3, 6.16, 20.99], [-1.7, 3.61, 20.96], [-1.78, 2.59, 22.79], [-3.52, 3.98, 22.66], [3.65, 6.5, 23.02], [3.55, 4.99, 24.54], [-1.56, 1.12, 24.79], [-2.03, 3.69, 24.73], [6.76, 5.1, 45.05], [-1.57, 5.8, 45.17], [1.81, 6.49, 45.21], [5.1, 3.86, 45.07], [3.52, 5.29, 44.88], [-3.55, 5.39, 44.91], [2.1, 3.89, 44.83], [-1.73, 1.44, 44.88], [-5.57, 5.93, 45.01], [0.34, 5.09, 44.76], [-3.65, 3.79, 43.77], [-1.53, 7.48, 43.73], [0.18, 8.88, 43.6], [-0.17, 3.41, 43.45], [1.8, 7.5, 43.44], [1.72, 2.46, 43.5], [-3.43, 6.54, 43.31], [-2.02, 2.48, 43.15], [3.39, 6.14, 43.05], [0.16, 6.17, 43.07], [-3.86, 4.95, 41.87], [2.04, 3.85, 41.84], [-1.84, 8.44, 41.86], [1.45, 1.09, 41.75], [0.0, 9.64, 41.64], [0.02, 4.56, 41.67], [-1.44, 1.1, 41.61], [1.88, 8.48, 41.51], [-2.06, 3.86, 41.51], [3.83, 4.92, 41.43], [-0.11, 6.13, 40.3], [2.05, 2.43, 40.23], [-3.39, 6.07, 40.24], [3.4, 6.49, 40.06], [-1.78, 2.41, 39.99], [-1.78, 7.45, 39.99], [0.16, 3.38, 39.91], [1.51, 7.44, 39.75], [-0.17, 8.84, 39.74], [3.67, 3.74, 39.67], [-0.26, 4.94, 38.51], [5.6, 6.02, 38.44], [1.72, 1.42, 38.44], [-2.1, 3.74, 38.35], [-3.56, 5.28, 38.28], [3.56, 5.31, 38.28], [-5.02, 3.74, 38.2], [-1.71, 6.46, 38.11], [1.53, 6.02, 38.11], [-6.86, 4.94, 38.04], [3.46, 3.74, 36.88], [-1.51, 2.4, 36.81], [0.17, 3.81, 36.81], [-0.16, 8.42, 36.64], [1.79, 2.42, 36.56], [1.78, 7.46, 36.57], [3.73, 6.49, 36.49], [-2.05, 7.47, 36.32], [-3.73, 6.06, 36.32], [0.11, 1.09, 36.25], [3.3, 4.93, 35.09], [-5.08, 3.85, 35.02], [-1.84, 3.4, 35.02], [1.47, 6.12, 34.93], [0.0, 4.59, 34.85], [0.0, 9.6, 34.85], [-1.46, 6.13, 34.78], [1.84, 3.41, 34.69], [5.09, 3.85, 34.68], [-3.29, 4.93, 34.61], [-0.11, 1.09, 33.45], [2.05, 7.47, 33.38], [3.73, 6.07, 33.39], [-3.72, 6.49, 33.22], [-1.78, 7.45, 33.14], [-1.78, 2.41, 33.14], [0.16, 8.42, 33.07], [1.51, 2.4, 32.9], [-0.17, 3.8, 32.89], [-3.45, 3.74, 32.83], [6.86, 4.94, 31.67], [-1.52, 6.02, 31.6], [1.72, 6.46, 31.6], [5.03, 3.74, 31.5], [3.56, 5.28, 31.43], [-3.56, 5.31, 31.43], [2.1, 3.74, 31.35], [-1.71, 1.43, 31.26], [-5.6, 6.02, 31.26], [0.27, 4.94, 31.19], [-3.67, 3.76, 30.05], [-1.5, 7.43, 29.95], [0.2, 8.83, 30.01], [-0.18, 3.39, 29.82], [1.8, 7.46, 29.74], [1.79, 2.41, 29.7], [-3.4, 6.5, 29.64], [-2.07, 2.45, 29.51], [3.39, 6.07, 29.5], [0.12, 6.13, 29.41], [-3.82, 4.97, 28.23], [2.0, 3.85, 28.19], [-1.78, 8.43, 28.2], [1.48, 1.09, 28.07], [0.03, 9.64, 28.09], [-0.02, 4.55, 28.07], [-1.47, 1.08, 27.99], [1.91, 8.43, 27.89], [-2.08, 3.85, 27.88], [3.86, 4.88, 27.87], [-0.04, 6.06, 26.56], [2.03, 2.48, 26.42], [-3.39, 6.02, 26.42], [3.39, 6.33, 26.35], [-1.86, 2.39, 26.37], [-1.75, 7.52, 26.13], [0.05, 3.31, 26.34], [1.58, 7.38, 26.14], [-0.06, 8.88, 26.19], [3.71, 3.7, 26.21]], "relaxed_positions_A": [[0.0, 5.03, 6.89], [-1.78, 6.25, 6.63], [5.34, 3.82, 6.63], [-1.78, 7.55, 8.28], [0.0, 8.8, 8.45], [-3.56, 6.3, 8.46], [-3.56, 5.04, 10.31], [-1.78, 6.3, 10.24], [5.34, 3.78, 10.24], [-1.78, 7.56, 12.02], [3.56, 3.78, 12.02], [0.0, 6.3, 12.02], [-3.56, 5.04, 13.8], [-1.78, 6.3, 13.8], [-1.78, 8.82, 13.8], [-1.78, 7.56, 15.58], [3.56, 3.78, 15.58], [-3.56, 6.3, 15.58], [-3.56, 5.04, 17.36], [-1.78, 6.3, 17.36], [-1.78, 8.82, 17.36], [-1.78, 7.56, 19.15], [3.56, 3.78, 19.15], [-3.56, 6.3, 19.15], [-3.6, 4.97, 20.87], [-1.9, 6.13, 20.93], [-1.72, 8.69, 20.96], [-1.78, 7.51, 22.7], [3.45, 3.98, 22.66], [-3.64, 6.52, 22.93], [-3.56, 5.15, 24.48], [-1.6, 6.17, 24.41], [-1.82, 8.74, 24.33], [-3.56, 5.03, 6.89], [-5.34, 6.25, 6.63], [1.78, 3.82, 6.63], [1.78, 2.52, 8.28], [3.56, 3.76, 8.45], [0.0, 1.26, 8.46], [7.12, 5.04, 10.31], [1.78, 1.26, 10.24], [1.78, 3.78, 10.24], [1.78, 2.52, 12.02], [0.0, 3.78, 12.02], [-3.56, 6.3, 12.02], [0.0, 0.0, 13.8], [1.78, 1.26, 13.8], [1.78, 3.78, 13.8], [1.78, 2.52, 15.58], [0.0, 3.78, 15.58], [0.0, 1.26, 15.58], [0.0, 0.0, 17.36], [1.78, 1.26, 17.36], [1.78, 3.78, 17.36], [1.78, 2.52, 19.15], [0.0, 3.78, 19.15], [0.0, 1.26, 19.15], [-7.1, 5.04, 20.94], [-5.31, 6.16, 20.96], [1.65, 3.62, 20.97], [1.73, 2.62, 22.79], [-0.08, 4.01, 22.9], [-0.02, 1.45, 22.7], [0.03, 10.01, 24.47], [-5.48, 6.19, 24.76], [1.84, 3.69, 24.59], [3.56, 5.03, 6.89], [1.78, 6.25, 6.63], [-5.34, 3.82, 6.63], [1.78, 7.55, 8.28], [-3.56, 3.76, 8.45], [0.0, 6.3, 8.46], [-0.0, 5.04, 10.31], [1.78, 6.3, 10.24], [-5.34, 3.78, 10.24], [1.78, 7.56, 12.02], [0.0, 8.82, 12.02], [3.56, 6.3, 12.02], [0.0, 5.04, 13.8], [1.78, 6.3, 13.8], [1.78, 8.82, 13.8], [1.78, 7.56, 15.58], [0.0, 8.82, 15.58], [0.0, 6.3, 15.58], [0.0, 5.04, 17.36], [1.78, 6.3, 17.36], [1.78, 8.82, 17.36], [1.78, 7.56, 19.15], [0.0, 8.82, 19.15], [0.0, 6.3, 19.15], [-0.01, 5.05, 20.98], [1.92, 6.14, 20.99], [1.77, 8.66, 20.9], [1.82, 7.52, 22.76], [0.21, 9.0, 22.78], [-0.0, 6.62, 22.34], [-0.04, 4.79, 24.84], [1.52, 6.14, 24.39], [-5.04, 3.63, 24.65], [0.0, 10.07, 6.89], [5.34, 6.25, 6.63], [-1.78, 3.82, 6.63], [-1.78, 2.52, 8.28], [0.0, 3.76, 8.45], [3.56, 6.3, 8.46], [3.56, 5.04, 10.31], [-1.78, 1.26, 10.24], [-1.78, 3.78, 10.24], [-1.78, 2.52, 12.02], [-3.56, 3.78, 12.02], [0.0, 1.26, 12.02], [3.56, 5.04, 13.8], [5.34, 6.3, 13.8], [-1.78, 3.78, 13.8], [-1.78, 2.52, 15.58], [-3.56, 3.78, 15.58], [3.56, 6.3, 15.58], [3.56, 5.04, 17.36], [5.34, 6.3, 17.36], [-1.78, 3.78, 17.36], [-1.78, 2.52, 19.15], [-3.56, 3.78, 19.15], [3.56, 6.3, 19.15], [3.6, 5.0, 20.9], [5.3, 6.17, 20.97], [-1.71, 3.61, 20.96], [-1.79, 2.6, 22.8], [-3.52, 3.98, 22.66], [3.66, 6.49, 22.99], [3.55, 5.0, 24.54], [-1.57, 1.12, 24.78], [-2.03, 3.69, 24.73], [6.76, 5.1, 45.05], [-1.58, 5.8, 45.18], [1.81, 6.49, 45.22], [5.09, 3.86, 45.08], [3.52, 5.29, 44.89], [-3.55, 5.39, 44.92], [2.09, 3.89, 44.84], [-1.74, 1.43, 44.89], [-5.57, 5.93, 45.02], [0.34, 5.09, 44.77], [-3.65, 3.79, 43.78], [-1.54, 7.47, 43.73], [0.18, 8.88, 43.6], [-0.18, 3.41, 43.46], [1.79, 7.49, 43.45], [1.71, 2.46, 43.51], [-3.44, 6.54, 43.32], [-2.03, 2.48, 43.16], [3.38, 6.14, 43.06], [0.16, 6.17, 43.08], [-3.86, 4.94, 41.88], [2.03, 3.84, 41.85], [-1.85, 8.43, 41.87], [1.45, 1.09, 41.76], [0.0, 9.64, 41.65], [0.02, 4.55, 41.68], [-1.44, 1.09, 41.62], [1.87, 8.47, 41.51], [-2.06, 3.86, 41.52], [3.83, 4.91, 41.44], [-0.11, 6.12, 40.31], [2.05, 2.43, 40.24], [-3.4, 6.06, 40.24], [3.4, 6.49, 40.07], [-1.78, 2.41, 40.0], [-1.78, 7.45, 39.99], [0.16, 3.38, 39.92], [1.51, 7.44, 39.76], [-0.17, 8.84, 39.75], [3.67, 3.74, 39.68], [-0.27, 4.93, 38.52], [5.6, 6.02, 38.45], [1.72, 1.42, 38.45], [-2.1, 3.74, 38.36], [-3.57, 5.28, 38.28], [3.56, 5.31, 38.28], [-5.03, 3.74, 38.21], [-1.72, 6.46, 38.12], [1.52, 6.02, 38.12], [-6.86, 4.94, 38.05], [3.45, 3.74, 36.88], [-1.51, 2.4, 36.81], [0.17, 3.81, 36.82], [-0.17, 8.42, 36.65], [1.78, 2.41, 36.57], [1.78, 7.45, 36.57], [3.72, 6.49, 36.5], [-2.05, 7.47, 36.33], [-3.73, 6.06, 36.32], [0.11, 1.09, 36.26], [3.29, 4.93, 35.1], [-5.09, 3.84, 35.03], [-1.85, 3.4, 35.03], [1.46, 6.12, 34.94], [-0.0, 4.59, 34.86], [-0.0, 9.6, 34.86], [-1.46, 6.13, 34.79], [1.84, 3.4, 34.69], [5.08, 3.84, 34.69], [-3.3, 4.93, 34.62], [-0.11, 1.09, 33.46], [2.05, 7.47, 33.39], [3.73, 6.06, 33.4], [-3.72, 6.49, 33.22], [-1.78, 7.45, 33.15], [-1.78, 2.41, 33.15], [0.16, 8.41, 33.07], [1.51, 2.4, 32.91], [-0.17, 3.8, 32.9], [-3.46, 3.74, 32.84], [6.86, 4.93, 31.67], [-1.53, 6.02, 31.6], [1.72, 6.46, 31.6], [5.02, 3.74, 31.51], [3.56, 5.28, 31.44], [-3.56, 5.31, 31.44], [2.1, 3.74, 31.36], [-1.72, 1.42, 31.27], [-5.6, 6.02, 31.27], [0.26, 4.94, 31.2], [-3.67, 3.75, 30.06], [-1.51, 7.43, 29.96], [0.2, 8.83, 30.01], [-0.18, 3.38, 29.82], [1.8, 7.46, 29.75], [1.78, 2.41, 29.71], [-3.4, 6.5, 29.64], [-2.07, 2.44, 29.52], [3.38, 6.07, 29.51], [0.11, 6.13, 29.41], [-3.83, 4.96, 28.23], [2.0, 3.84, 28.18], [-1.78, 8.42, 28.19], [1.47, 1.09, 28.07], [0.03, 9.64, 28.09], [-0.02, 4.54, 28.07], [-1.47, 1.08, 27.99], [1.9, 8.43, 27.89], [-2.08, 3.85, 27.88], [3.85, 4.87, 27.87], [-0.04, 6.05, 26.56], [2.03, 2.48, 26.42], [-3.39, 6.03, 26.42], [3.38, 6.33, 26.35], [-1.86, 2.39, 26.37], [-1.75, 7.52, 26.13], [0.05, 3.3, 26.34], [1.58, 7.38, 26.14], [-0.07, 8.87, 26.18], [3.72, 3.7, 26.2]], "largest_force_eV_per_A": 0.007}, "run_times": ["structure search with the learned potential PET-MAD and D3 (252 atoms): 911 s on 16 vCPUs (AMD EPYC).", "r²SCAN+rVV10 potentials and edges of a bulk crystal in our DFT code, 2 runs (3 to 40 atoms): 7 to 10 s each on 16 vCPUs (Intel Xeon).", "HSE06 band edges of a bulk crystal in our DFT code (3 atoms): 8 s on 16 vCPUs (Intel Xeon).", "HSE06 band edges of a bulk crystal in our DFT code (40 atoms): 41 s on 60 vCPUs (AMD EPYC).", "r²SCAN+rVV10 relaxation of a slab in our DFT code, 5 runs (120 to 252 atoms): 58 to 881 s each on 16 vCPUs (AMD EPYC, Intel Xeon).", "r²SCAN+rVV10 single point of a slab in our DFT code, 2 runs (252 atoms): 316 to 621 s each on 60 vCPUs (AMD EPYC, Intel Xeon).", "r²SCAN+rVV10 single point of a slab in our DFT code, 3 runs (120 to 132 atoms): 84 to 251 s each on 16 vCPUs (AMD EPYC)."]}